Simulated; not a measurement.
{"series": "Ordered monolayers: R = phenyl; bare Ta(110); 5.21 molecules per nm²", "what_changes": "the head", "about": "These values are gathered from the members' own records, and the series may have further members that aren't given here. A pair of members is compared in the methods that have both. The methods disagree on it if two put it in opposite orders, each by more than any stated margin, and it's otherwise too close to tell if one is within that margin. Signs are counted likewise. A percentage is null where the mean size is within the margin. Agreement between methods doesn't show that they're right.", "quantities": [{"quantity": "the energy of the equation, per molecule, in eV", "methods_and_checks": ["Plane-wave PAW DFT in VASP 6.6.1, at 0 K with no vibrations. rev-vdW-DF2 relaxed the structures, and r²SCAN+rVV10, optB88-vdW and BEEF-vdW are single points on those. These calculations missed our marks against measured monolayers, as their changes of work function are off by 69 to 87%, mostly too negative, and their energies are unchecked. A second, harder search of 55 random layers found a packing over 0.1 eV lower for 3 of them, by up to 0.3 eV (16%). It moved their changes of work function, which depend strongly on the packing, by about 0.14 eV (12%) on average, and by up to 1.6 eV."], "members": [{"member": "R–COOH → RCOO* + ½ H₂", "note": "A carboxylate has bent over, and binds through its carbon too, with two single C–O bonds. Its dipole is unlike the upright form's.", "rev-vdW-DF2": -3.15, "r²SCAN+rVV10": -3.55, "optB88-vdW": -3.31, "BEEF-vdW": -2.34}, {"member": "R–C≡CH → RCC* + ½ H₂", "rev-vdW-DF2": -3.81, "r²SCAN+rVV10": -4.26, "optB88-vdW": -3.78, "BEEF-vdW": -3.17}, {"member": "R–NH₂ → RNH₂*", "note": "This layer is overcrowded: in rev-vdW-DF2 that of 4.35 per nm², at -1.80 eV a molecule, is lower even per area. Not every molecule has a bond to the face, going by distances. A ring has leant over, and binds the metal through its own carbons, so its values are unlike an upright layer's, which in BEEF-vdW is often the lower.", "rev-vdW-DF2": -1.48, "r²SCAN+rVV10": -1.72, "optB88-vdW": -1.43, "BEEF-vdW": -0.8}, {"member": "R–OH → RO* + ½ H₂", "rev-vdW-DF2": -2.29, "r²SCAN+rVV10": -2.52, "optB88-vdW": -2.46, "BEEF-vdW": -1.79}, {"member": "R–PO(OH)₂ → RPO₃* + H₂", "rev-vdW-DF2": -3.88, "r²SCAN+rVV10": -4.34, "optB88-vdW": -4.15, "BEEF-vdW": -3.19}, {"member": "R–PO(OH)₂ → RPO₃H* + ½ H₂", "note": "Not every molecule has a bond to the face, going by distances. A ring has leant over, and binds the metal through its own carbons, so its values are unlike an upright layer's, which in BEEF-vdW is often the lower. A proton has passed between the cell's heads, which hold 0 and 2 acidic H, so the equation gives only their average form.", "rev-vdW-DF2": -3.07, "r²SCAN+rVV10": -3.45, "optB88-vdW": -3.09, "BEEF-vdW": -2.34}, {"member": "R–SH → RS* + ½ H₂", "rev-vdW-DF2": -2.9, "r²SCAN+rVV10": -3.21, "optB88-vdW": -2.95, "BEEF-vdW": -2.38}, {"member": "R–SO₃H → RSO₃* + ½ H₂", "note": "This layer is overcrowded: in rev-vdW-DF2 that of 3.72 per nm², at -3.60 eV a molecule, is lower even per area. Another packing fell 1.19 eV a molecule lower in rev-vdW-DF2, as its S–O bond parted, so this layer may not last.", "rev-vdW-DF2": -2.35, "r²SCAN+rVV10": -2.66, "optB88-vdW": -2.63, "BEEF-vdW": -1.77}], "agreement": {"margin": 0.1, "all methods": {"on_each_member's_sign": {"agree": 8, "disagree": 0}, "on_each_pair's_order": {"agree": 23, "disagree": 0, "too_close_to_tell": 5}}, "r²SCAN+rVV10 against rev-vdW-DF2": {"on_each_member's_sign": {"agree": 8, "disagree": 0}, "on_each_pair's_order": {"agree": 25, "disagree": 0, "too_close_to_tell": 3}, "mean_difference": -0.348, "mean_absolute_difference_as_percent_of_the_mean_size": 12.1, "mean_absolute_difference_in_changes_between_members_as_percent_of_their_mean_size": 11.1}, "optB88-vdW against rev-vdW-DF2": {"on_each_member's_sign": {"agree": 8, "disagree": 0}, "on_each_pair's_order": {"agree": 25, "disagree": 0, "too_close_to_tell": 3}, "mean_difference": -0.109, "mean_absolute_difference_as_percent_of_the_mean_size": 4.5, "mean_absolute_difference_in_changes_between_members_as_percent_of_their_mean_size": 16.2}, "BEEF-vdW against rev-vdW-DF2": {"on_each_member's_sign": {"agree": 8, "disagree": 0}, "on_each_pair's_order": {"agree": 23, "disagree": 0, "too_close_to_tell": 5}, "mean_difference": 0.644, "mean_absolute_difference_as_percent_of_the_mean_size": 22.5, "mean_absolute_difference_in_changes_between_members_as_percent_of_their_mean_size": 13.3}}}, {"quantity": "the change of work function, in eV", "methods_and_checks": ["Plane-wave PAW DFT in VASP 6.6.1, at 0 K with no vibrations. rev-vdW-DF2 relaxed the structures, and r²SCAN+rVV10, optB88-vdW and BEEF-vdW are single points on those. These calculations missed our marks against measured monolayers, as their changes of work function are off by 69 to 87%, mostly too negative, and their energies are unchecked. A second, harder search of 55 random layers found a packing over 0.1 eV lower for 3 of them, by up to 0.3 eV (16%). It moved their changes of work function, which depend strongly on the packing, by about 0.14 eV (12%) on average, and by up to 1.6 eV."], "members": [{"member": "R–COOH → RCOO* + ½ H₂", "note": "A carboxylate has bent over, and binds through its carbon too, with two single C–O bonds. Its dipole is unlike the upright form's.", "rev-vdW-DF2": -1.28, "r²SCAN+rVV10": -1.42, "optB88-vdW": -1.21, "BEEF-vdW": -1.18}, {"member": "R–C≡CH → RCC* + ½ H₂", "rev-vdW-DF2": -0.85, "r²SCAN+rVV10": -0.93, "optB88-vdW": -0.8, "BEEF-vdW": -0.74}, {"member": "R–NH₂ → RNH₂*", "note": "This layer is overcrowded: in rev-vdW-DF2 that of 4.35 per nm², at -1.80 eV a molecule, is lower even per area. Not every molecule has a bond to the face, going by distances. A ring has leant over, and binds the metal through its own carbons, so its values are unlike an upright layer's, which in BEEF-vdW is often the lower.", "rev-vdW-DF2": -2.57, "r²SCAN+rVV10": -2.78, "optB88-vdW": -2.54, "BEEF-vdW": -2.51}, {"member": "R–OH → RO* + ½ H₂", "rev-vdW-DF2": -2.01, "r²SCAN+rVV10": -2.2, "optB88-vdW": -1.98, "BEEF-vdW": -1.96}, {"member": "R–PO(OH)₂ → RPO₃* + H₂", "rev-vdW-DF2": -2.94, "r²SCAN+rVV10": -3.19, "optB88-vdW": -2.89, "BEEF-vdW": -2.87}, {"member": "R–PO(OH)₂ → RPO₃H* + ½ H₂", "note": "Not every molecule has a bond to the face, going by distances. A ring has leant over, and binds the metal through its own carbons, so its values are unlike an upright layer's, which in BEEF-vdW is often the lower. A proton has passed between the cell's heads, which hold 0 and 2 acidic H, so the equation gives only their average form.", "rev-vdW-DF2": -0.66, "r²SCAN+rVV10": -0.79, "optB88-vdW": -0.61, "BEEF-vdW": -0.53}, {"member": "R–SH → RS* + ½ H₂", "rev-vdW-DF2": -2.19, "r²SCAN+rVV10": -2.38, "optB88-vdW": -2.14, "BEEF-vdW": -2.12}, {"member": "R–SO₃H → RSO₃* + ½ H₂", "note": "This layer is overcrowded: in rev-vdW-DF2 that of 3.72 per nm², at -3.60 eV a molecule, is lower even per area. Another packing fell 1.19 eV a molecule lower in rev-vdW-DF2, as its S–O bond parted, so this layer may not last.", "rev-vdW-DF2": -2.82, "r²SCAN+rVV10": -3.11, "optB88-vdW": -2.79, "BEEF-vdW": -2.75}], "agreement": {"margin": 0.3, "all methods": {"on_each_member's_sign": {"agree": 8, "disagree": 0}, "on_each_pair's_order": {"agree": 24, "disagree": 0, "too_close_to_tell": 4}}, "r²SCAN+rVV10 against rev-vdW-DF2": {"on_each_member's_sign": {"agree": 8, "disagree": 0}, "on_each_pair's_order": {"agree": 24, "disagree": 0, "too_close_to_tell": 4}, "mean_difference": -0.185, "mean_absolute_difference_as_percent_of_the_mean_size": 9.7, "mean_absolute_difference_in_changes_between_members_as_percent_of_their_mean_size": 7.6}, "optB88-vdW against rev-vdW-DF2": {"on_each_member's_sign": {"agree": 8, "disagree": 0}, "on_each_pair's_order": {"agree": 24, "disagree": 0, "too_close_to_tell": 4}, "mean_difference": 0.045, "mean_absolute_difference_as_percent_of_the_mean_size": 2.3, "mean_absolute_difference_in_changes_between_members_as_percent_of_their_mean_size": 1.5}, "BEEF-vdW against rev-vdW-DF2": {"on_each_member's_sign": {"agree": 8, "disagree": 0}, "on_each_pair's_order": {"agree": 24, "disagree": 0, "too_close_to_tell": 4}, "mean_difference": 0.0825, "mean_absolute_difference_as_percent_of_the_mean_size": 4.3, "mean_absolute_difference_in_changes_between_members_as_percent_of_their_mean_size": 3.0}}}]}